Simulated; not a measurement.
{"material": "SrPt3Al2", "structure_type": "space group P6/mmm", "space_group": "P6/mmm (191)", "method": "Plane-wave PAW DFT, on a perfect, fully ordered crystal. r²SCAN, PBEsol and RPBE each relaxed it at 0 K within its space group, and searched its primitive cell for a lower electronic or magnetic state. Each keeps its own lattice. The main method is r²SCAN, whose lattice and moments any further method takes, with no such search. Spin–orbit coupling is left out unless it's named. The values are thermal means at 295 K over the interpolated bands' Fermi surface, of both spins. ρλ is the resistivity times the mean free path if every state has the same path, and at equal specularity and reflection a lower one usually means that walls and grain boundaries cost less. Its mean is that of the mean conductivity. The ballistic conductance is per area of the named plane. Sheets are counted in the double-zone scheme where the space group sticks bands together. A separate HSE06 run did search for a lower state, and the doubts give its result. These values have no lab check of their own.", "conventional_cell_by_method": {"r²SCAN": {"a_A": 5.6931, "c_A": 3.8987}, "PBEsol": {"a_A": 5.6411, "c_A": 3.9106}, "RPBE": {"a_A": 5.7738, "c_A": 3.9594}}, "primitive_cell_in_r²SCAN": {"vectors_A": [[5.6931, 0.0, 0.0], [-2.8465, 4.9304, 0.0], [0.0, 0.0, 3.8987]], "fractional_sites": [["Sr", 0.0, 0.0, 0.0], ["Pt", 0.5, 0.0, 0.5], ["Pt", 0.0, 0.5, 0.5], ["Pt", 0.5, 0.5, 0.5], ["Al", 0.3333, 0.6667, 0.0], ["Al", 0.6667, 0.3333, 0.0]]}, "doubts": ["Some of these results are doubtful; see the notes after them."], "by_method": {"r²SCAN": {"rho_lambda_1e-16_ohm_m2": {"along a": 34.7, "along c": 7.33, "mean": 15.5}, "ballistic_conductance_1e15_S_m2": {"(0001)": 0.754, "(10-10)": 0.266, "(11-20)": 0.281, "(10-11)": 0.641, "mean over all planes": 0.485}, "area_of_both_spins_per_A2": 19.8, "mean_speed_1e5_m_s": 10.4, "states_per_eV_and_atom": 0.245}, "PBEsol": {"rho_lambda_1e-16_ohm_m2": {"along a": 34.9, "along c": 7.37, "mean": 15.5}, "ballistic_conductance_1e15_S_m2": {"(0001)": 0.751, "(10-10)": 0.268, "(11-20)": 0.282, "(10-11)": 0.635, "mean over all planes": 0.482}, "area_of_both_spins_per_A2": 19.7, "mean_speed_1e5_m_s": 9.68, "states_per_eV_and_atom": 0.262}, "RPBE": {"rho_lambda_1e-16_ohm_m2": {"along a": 36.6, "along c": 7.64, "mean": 16.2}, "ballistic_conductance_1e15_S_m2": {"(0001)": 0.725, "(10-10)": 0.255, "(11-20)": 0.269, "(10-11)": 0.613, "mean over all planes": 0.464}, "area_of_both_spins_per_A2": 18.9, "mean_speed_1e5_m_s": 9.71, "states_per_eV_and_atom": 0.26}, "r²SCAN with spin–orbit coupling": {"rho_lambda_1e-16_ohm_m2": {"along a": 45.6, "along c": 8.13, "mean": 18.0}, "ballistic_conductance_1e15_S_m2": {"(0001)": 0.672, "(10-10)": 0.217, "(11-20)": 0.228, "(10-11)": 0.563, "mean over all planes": 0.417}, "area_of_both_spins_per_A2": 17.0, "mean_speed_1e5_m_s": 9.92, "states_per_eV_and_atom": 0.224}, "LAK": {"rho_lambda_1e-16_ohm_m2": {"along a": 34.7, "along c": 7.22, "mean": 15.3}, "ballistic_conductance_1e15_S_m2": {"(0001)": 0.765, "(10-10)": 0.266, "(11-20)": 0.281, "(10-11)": 0.648, "mean over all planes": 0.49}, "area_of_both_spins_per_A2": 20.0, "mean_speed_1e5_m_s": 10.6, "states_per_eV_and_atom": 0.242}, "TASK": {"rho_lambda_1e-16_ohm_m2": {"along a": 32.0, "along c": 7.06, "mean": 14.7}, "ballistic_conductance_1e15_S_m2": {"(0001)": 0.784, "(10-10)": 0.282, "(11-20)": 0.299, "(10-11)": 0.669, "mean over all planes": 0.51}, "area_of_both_spins_per_A2": 20.8, "mean_speed_1e5_m_s": 11.3, "states_per_eV_and_atom": 0.234}, "HSE06": {"rho_lambda_1e-16_ohm_m2": {"along a": 38.1, "along c": 7.46, "mean": 16.1}, "ballistic_conductance_1e15_S_m2": {"(0001)": 0.737, "(10-10)": 0.247, "(11-20)": 0.26, "(10-11)": 0.622, "mean over all planes": 0.466}, "area_of_both_spins_per_A2": 19.0, "mean_speed_1e5_m_s": 11.7, "states_per_eV_and_atom": 0.209}}, "mean_rho_lambda": {"range_across_methods_as_percent_of_their_mean": 21.0, "over_copper's_in_the_same_functional": {"r²SCAN": 2.35, "PBEsol": 2.38, "RPBE": 2.33, "r²SCAN with spin–orbit coupling": 2.73, "LAK": 2.32, "TASK": 2.24, "HSE06": 2.44}}, "sheets_in_r²SCAN_at_0_K_with_at_least_1_percent_of_the_area": [{"copies": 1, "form": "open", "percent_of_the_area": 31.0, "mean_speed_1e5_m_s": 12.3}, {"copies": 2, "form": "open", "percent_of_the_area": 33.0, "mean_speed_1e5_m_s": 11.4}, {"copies": 2, "form": "closed, around electrons", "percent_of_the_area": 19.0, "mean_speed_1e5_m_s": 8.88}, {"copies": 2, "form": "open", "percent_of_the_area": 16.0, "mean_speed_1e5_m_s": 6.06}], "percent_of_the_projected_states_within_0.1_eV_of_the_Fermi_level_in_r²SCAN": {"Sr s": 2, "Sr p": 1, "Sr d": 6, "Pt s": 10, "Pt p": 11, "Pt d": 26, "Al s": 8, "Al p": 36, "Al d": 1}, "notes_on_the_results": {"doubts": ["Its lattice has imaginary harmonic phonons at 295 K in r²SCAN, RPBE and r²SCAN with spin–orbit coupling, of up to 3.1i meV. Whether the real crystal keeps this structure wasn't calculated.", "In HSE06 the program warned of a possible lower state, with a gap or unpaired spins, though true metals can get that warning too. A search of the primitive cell found none."]}, "run_times": ["r²SCAN relaxation of the crystal, with a search for lower electronic states, in the DFT code (6 atoms): 89 s on 32 vCPUs (Intel Xeon).", "PBEsol relaxation of the crystal, with a search for lower electronic states, in the DFT code (6 atoms): 49 s on 32 vCPUs (AMD EPYC 9755).", "RPBE relaxation of the crystal, with a search for lower electronic states, in the DFT code (6 atoms): 36 s on 32 vCPUs (AMD EPYC).", "r²SCAN Fermi surface, in the DFT code (6 atoms): 25 s on 16 vCPUs (Intel Xeon).", "PBEsol Fermi surface, in the DFT code (6 atoms): 11 s on 16 vCPUs (Intel Xeon 6975P-C).", "RPBE Fermi surface, in the DFT code (6 atoms): 20 s on 16 vCPUs (Intel Xeon 6975P-C).", "r²SCAN with spin–orbit coupling Fermi surface, in the DFT code (6 atoms): 127 s on 16 vCPUs (Intel Xeon).", "LAK Fermi surface, in the DFT code (6 atoms): 15 s on 16 vCPUs (Intel Xeon).", "TASK Fermi surface, in the DFT code (6 atoms): 14 s on 16 vCPUs (Intel Xeon).", "HSE06 Fermi surface, in the DFT code (6 atoms): 28 s on 16 vCPUs (Intel Xeon 6975P-C).", "HSE06 Fermi surface after a search for lower electronic states, in the DFT code (6 atoms): 77 s on 16 vCPUs (AMD EPYC)."]}